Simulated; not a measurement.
{"formula": "Ra2LaPaO6", "space_group": "Fm-3m", "property": "Bader charges", "method": {"name": "r²SCAN, with Bader's analysis of the density", "program": "our DFT code", "known_error": "In our tests on over 100 crystals, our DFT code's and VASP's mean charges of an element differed by 0.01 e in the median, and by about 0.3 e at most, in perchlorates, where our DFT code's match a calculation with all the electrons."}, "notes": ["A Bader charge is not an oxidation state: in a salt it's usually smaller, and in an alloy it also counts how the atoms share the space.", "Our own script averages the atoms' charges, and gives any maximum of the density on a bond between two like atoms of a non-metal or metalloid to those atoms.", "The values leave out spin–orbit coupling.", "The remaining notes are on the crystal's structure and ground state.", "Nearly all the compounds of Ra from which the hull is built are copies of like elements' compounds, so a missing competing phase is likelier than usual.", "Few compounds of Pa have been made, so a missing competing phase is likelier than usual.", "Where empty 5f levels set the gap, that in r²SCAN can be far narrower than a hybrid functional's, and we haven't tested it against measurement.", "With spin–orbit coupling a gap in r²SCAN is usually too narrow, so it needn't be nearer the real one than the gap without."], "values": {"mean_charges_e": {"Ra": 1.63, "La": 2.1, "Pa": 2.89, "O": -1.37}, "mean_basin_volumes_Å3": {"Ra": 29.3, "La": 17.7, "Pa": 15.2, "O": 16.2}}, "structure": {"cell": {"a": 9.101}, "sites": [["Ra", "8c", 0.25, 0.25, 0.25], ["La", "4a", 0, 0, 0], ["Pa", "4b", 0.5, 0.5, 0.5], ["O", "24e", 0.261, 0, 0]], "relaxed_in": "r²SCAN", "starting_structure": "a guess, made by putting other elements into another crystal's structure, with its cell estimated from like compounds, by learned potentials and a fit to DFT's volumes"}, "ground_state": {"method": "r²SCAN", "program": "our DFT code", "energy_above_hull_meV_per_atom": 0, "magnetic_order": "none"}, "run_times": {"this_property": ["Our DFT code, r²SCAN single point with Bader charges (10 atoms, 6×6×6 k-mesh): 14 s on 4 vCPUs (Intel Xeon)."]}}